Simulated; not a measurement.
{"formula": "YCm4N5", "space_group": "I4/m", "property": "orbital make-up of the electronic states", "method": {"name": "r²SCAN, with Löwdin's projections of the states", "program": "our DFT code", "known_error": "In our tests on 61 crystals, our DFT code and VASP agreed within 0.05 eV on a centre and 1 point on a share nine times in ten, but another choice of orbitals often changes a share by 10 to 60% of itself, and typically moves a centre by 0.1 eV, or by 0.3 for an early metal's d and 0.7 for a metal's p."}, "notes": ["Our DFT code projects the states on free atoms' orbitals, made orthogonal by Löwdin's method, and our own script averages over energy, so counts and shares are approximate.", "A shell's centre is the mean energy of the middle 80% of its filled states, over all its element's atoms, and its marks are the means around their 10% and 90% points. Its count includes its share of the bonds, so a formally empty shell has one too.", "What a shell has below the lowest energy that is counted, as in the 2s bands of N, O and F, is left out, so its count can be short.", "Energies are from the Fermi level, and states are counted down to −12 eV. A shell may have gaps between its marks, so its centre is a mean and needn't be a level. Weight in a distant band can pull a mark far out, and the centre too.", "In reality the 5f states of Cm are much changed by spin–orbit coupling and by correlation, which are left out, so their figures are only a rough guide.", "Densities of states are of both spins, and are converged to about 5%, except beside narrow peaks and in dips. Those at the Fermi level are averaged over about 0.1 eV, so beside a steep edge they take in its tail.", "The rest of the states lies in shells that aren't named, such as most elements' outer s, or in no orbital, as between the atoms. Most metals' empty p shells aren't projected on, so their neighbours' counts and shares take in part of that weight.", "The d shells of Y and Cm are wide enough to take in part of the neighbours' states, so their weight in the filled states and at the Fermi level can be too high.", "The remaining notes are on the crystal's structure and ground state.", "Nearly all the compounds of Cm from which the hull is built are copies of like elements' compounds, so a missing competing phase is likelier than usual.", "r²SCAN can choose the wrong magnetic order in a metal."], "values": {"filled_shells": {"Y 4d": {"electrons_per_atom": 1.4, "centre_eV": -2.76, "lower_mark_eV": -4.4, "upper_mark_eV": -1.3}, "Cm 6d": {"electrons_per_atom": 1.5, "centre_eV": -2.88, "lower_mark_eV": -4.5, "upper_mark_eV": -1.4}, "Cm 5f": {"electrons_per_atom": 7.1, "centre_eV": -2.68, "lower_mark_eV": -3.5, "upper_mark_eV": -1.9}, "N 2p": {"electrons_per_atom": 4.0, "centre_eV": -2.82, "lower_mark_eV": -4.2, "upper_mark_eV": -1.5}}, "states_at_the_fermi_level_per_eV_per_atom": 0.079, "mean_states_per_eV_per_atom_in_ranges_from_the_fermi_level": {"−1.5 to 0 eV": 0.25, "−0.3 to 0 eV": 0.076, "0 to 0.3 eV": 0.093, "0 to 1.5 eV": 0.21}, "shares_at_the_fermi_level_percent": {"N 2p": 45, "Cm 6d": 27, "Cm 5f": 18, "Y 4d": 7, "the rest": 2}, "states_at_the_fermi_level_per_eV_per_atom_of_its_element": {"Y 4d": 0.052, "Cm 6d": 0.054, "Cm 5f": 0.036, "N 2p": 0.071}}, "structure": {"cell": {"a": 7.92, "c": 5.008}, "sites": [["Y", "2a", 0, 0, 0], ["Cm", "8h", 0.2009, 0.3995, 0], ["N", "2b", 0, 0, 0.5], ["N", "8h", 0.099, 0.7045, 0]], "relaxed_in": "r²SCAN", "starting_structure": "a guess, made by putting other elements into another crystal's structure, with its cell estimated from like compounds, by learned potentials and a fit to DFT's volumes"}, "ground_state": {"method": "r²SCAN", "program": "our DFT code", "energy_above_hull_meV_per_atom": 8, "magnetic_order": "ferromagnetic"}, "notes_on_the_results": {"notes": ["Within 1.5 eV of the Fermi level the density of states, per eV and atom and averaged over about 0.1 eV, is highest (0.57) at the lower end of that range. Within 1.5 eV of the Fermi level it is lowest (0.068) at −0.10 eV."]}, "run_times": {"this_property": ["Our DFT code, r²SCAN single point with density of states (10 atoms, 9×9×9 k-mesh, 16×16×16 k-mesh for the density of states, spin-polarised): 2.1 min on 16 vCPUs (Intel Xeon)."]}}